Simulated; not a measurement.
{"formula": "InCmS3", "space_group": "Pmc2_1", "property": "magnetic ground state among collinear orders", "method": {"name": "r²SCAN", "program": "dft", "known_error": "On compounds of Ce, Yb and the actinides in our tests, it told rightly whether a magnet has a net moment or is an antiferromagnet in 29 of 41, and gave moments to 30 of 43 that have no magnetic order."}, "notes": ["The moments are spins alone, and a site's is that within a sphere whose radius is about 0.4 of its atom's shortest bond.", "The values with spin–orbit coupling rest on a further run, with no atom moved and the spins started along c. All the others leave it out.", "Nearly all the compounds of Cm from which the hull is built are copies of like elements' compounds, so a missing competing phase is likelier than usual.", "The gap in r²SCAN is typically 20 to 30% too narrow, by our tests."], "caution": "Some of these results are doubtful; see the notes after them.", "structure": {"cell": {"a": 4.019, "b": 8.391, "c": 6.925}, "sites": [["In", "2a", 0, 0.1523, 0], ["Cm", "2b", 0.5, 0.3872, 0.4351], ["S", "2a", 0, 0.1328, 0.3673], ["S", "2a", 0, 0.4634, 0.1533], ["S", "2b", 0.5, 0.2515, 0.8246]], "relaxed_in": "r²SCAN", "starting_structure": "a guess, made by putting other elements into another crystal's structure, with its cell estimated from like compounds, by learned potentials and a fit to DFT's volumes"}, "values": {"magnetic_order": "antiferromagnetic", "kind_of_order_is_decided_in_this_method": true, "net_moment_μB_per_formula_unit": 0.0, "site_moments_μB": {"Cm": [6.72, -6.72]}, "with_spin_orbit": {"sizes_of_spin_moments_μB": {"Cm": 6.55}}, "without_it_on_the_same_k_points": {"sizes_of_spin_moments_μB": {"Cm": 6.72}}, "list_of_orders": [{"order": "the ground state's order (spins opposed in all of the Cm–Cm pairs at 3.95 Å, none at 4.02 Å, all at 5.63 Å and none at 7.36 Å)", "energy_meV_per_magnetic_atom": -8.4}, {"order": "spins opposed in all of the Cm–Cm pairs at 3.95 Å, none at 4.02 Å, all at 5.63 Å and all at 7.36 Å", "energy_meV_per_magnetic_atom": -8.0}, {"order": "spins opposed in all of the Cm–Cm pairs at 3.95 Å, all at 4.02 Å, none at 5.63 Å and all at 7.36 Å", "energy_meV_per_magnetic_atom": -7.4}, {"order": "spins opposed in all of the Cm–Cm pairs at 3.95 Å, all at 4.02 Å, none at 5.63 Å and none at 7.36 Å", "energy_meV_per_magnetic_atom": -7.2}, {"order": "parallel spins", "energy_meV_per_magnetic_atom": 0}]}, "ground_state": {"method": "r²SCAN", "program": "dft", "energy_above_hull_meV_per_atom": 19}, "notes_on_the_results": {"notes": ["By their coarse meshes of k-points, the list's energies can be several meV off.", "Spins are opposed in all of the Cm–Cm pairs at 3.95 Å and in none at 4.02 Å. The spins form (010) layers 1.9 to 6.5 Å apart, two up and two down. The pairs that S bridges at over 140° are Cm–S–Cm at 5.63 Å (165°), all opposed.", "This is the lowest state found from ten collinear starts. The list's distances and energies, per Cm, are from rougher runs with fewer k-points, on the structure relaxed from parallel spins. With the full k-points, and relaxed only where that promised a gain, this state lies 8.3 meV per Cm below parallel spins. Relaxing this order promised next to no gain, so its structure is the one to which the parallel start relaxed. The list leaves out further states, from −6.4 up."]}}